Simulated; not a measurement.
{"formula": "YRuP", "space_group": "P-62m", "property": "Bader charges", "method": {"name": "r²SCAN, with Bader's analysis of the density", "program": "our DFT code", "known_error": "In our tests on over 100 crystals, our DFT code's and VASP's mean charges of an element differed by 0.01 e in the median, and by about 0.3 e at most, in perchlorates, where our DFT code's match a calculation with all the electrons."}, "notes": ["Sites are numbered by element in the order of the structure's list, and are given only where an element's atoms differ by 0.05 e or more.", "A Bader charge is not an oxidation state: in a salt it's usually smaller, and in an alloy it also counts how the atoms share the space.", "Our own script averages the atoms' charges, and gives any maximum of the density on a bond between two like atoms of a non-metal or metalloid to those atoms.", "Electrons between the atoms, as in an electride, count as an atom's unless the density has a maximum there."], "values": {"mean_charges_e": {"Y": 1.7, "Ru": -0.48, "P": -1.22}, "charges_of_unlike_sites_e": {"P1": -0.65, "P2": -1.5}, "mean_basin_volumes_Å3": {"Y": 13.5, "Ru": 18.5, "P": 18.9}}, "structure": {"cell": {"a": 6.844, "c": 3.769}, "sites": [["Y", "3f", 0.4078, 0, 0], ["Ru", "3g", 0.7659, 0, 0.5], ["P", "1a", 0, 0, 0], ["P", "2d", "1/3", "2/3", 0.5]], "relaxed_in": "r²SCAN", "starting_structure": "a guess, made by putting other elements into another crystal's structure, and relaxing or resizing it with learned potentials"}, "ground_state": {"method": "r²SCAN", "program": "our DFT code", "energy_above_hull_meV_per_atom": 66, "magnetic_order": "none"}, "run_times": {"this_property": ["Our DFT code, r²SCAN single point with Bader charges (9 atoms, 832 k-points): 14 s on 4 vCPUs (AMD EPYC)."]}}